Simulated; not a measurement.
{"formula": "Bi(HSO4)3", "space_group": "P6_3", "property": "Bader charges", "method": {"name": "r²SCAN, with Bader's analysis of the density", "program": "our DFT code", "known_error": "In our tests on over 100 crystals, our DFT code's and VASP's mean charges of an element differed by 0.01 e in the median, and by about 0.3 e at most, in perchlorates, where our DFT code's match a calculation with all the electrons."}, "notes": ["Sites are numbered by element in the order of the structure's list, and are given only where an element's atoms differ by 0.05 e or more.", "A Bader charge is not an oxidation state: in a salt it's usually smaller, and in an alloy it also counts how the atoms share the space.", "Our own script averages the atoms' charges, and gives any maximum of the density on a bond between two like atoms of a non-metal or metalloid to those atoms.", "The values leave out spin–orbit coupling.", "The remaining notes are on the crystal's structure and ground state.", "With spin–orbit coupling a gap in r²SCAN is usually too narrow, so it needn't be nearer the real one than the gap without."], "values": {"mean_charges_e": {"Bi": 2.3, "H": 0.66, "S": 4.08, "O": -1.38}, "charges_of_unlike_sites_e": {"O1": -1.3, "O2": -1.39, "O3": -1.41, "O4": -1.4}, "mean_basin_volumes_Å3": {"Bi": 16.4, "H": 1.7, "S": 3.5, "O": 15.6}}, "structure": {"cell": {"a": 9.369, "c": 5.855}, "sites": [["Bi", "2b", "1/3", "2/3", 0.005], ["H", "6c", 0.0893, 0.2577, 0.1782], ["S", "6c", 0.0924, 0.6984, 0.5435], ["O", "6c", -0.0024, 0.2002, 0.0681], ["O", "6c", 0.0282, 0.4759, 0.044], ["O", "6c", 0.1834, 0.7596, 0.3301], ["O", "6c", 0.2063, 0.7469, 0.7386]], "relaxed_in": "r²SCAN", "starting_structure": "a guess, made by putting other elements into another crystal's structure, and relaxing or resizing it with learned potentials"}, "ground_state": {"method": "r²SCAN", "program": "our DFT code", "energy_above_hull_meV_per_atom": 0, "magnetic_order": "none"}, "notes_on_the_results": {"notes": ["The remaining notes are on the crystal's structure and ground state.", "Without spin–orbit coupling, a wide gap in r²SCAN of an oxide of Bi is typically within about 10% of the measured edge of absorption."]}, "run_times": {"this_property": ["Our DFT code, r²SCAN single point with Bader charges (38 atoms, 112 k-points): 40 s on 16 vCPUs (Intel Xeon)."]}}